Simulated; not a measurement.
{"subject": "Segregation of Ta to the Σ9 (111)/(-1-15)[1-10] asymmetric tilt boundary of Cu (fcc)", "series": ["Guests at the Σ9 (111)/(-1-15)[1-10] asymmetric tilt boundary of Cu (fcc), in which the guest changes", "Ta at the grain boundaries of Cu (fcc), in which the boundary changes", "Ta at the Σ9 (111)/(-1-15)[1-10] asymmetric tilt boundary of fcc metals, in which the host changes"], "method": "Plane-wave PAW r²SCAN, at a cutoff of 450 eV, with no spin–orbit coupling, zero-point energy or entropy. The periodic cell has 216 sites and one guest for every 1.00 nm² of the boundary, 7.6 Å from its images. Its size is fixed, and its second boundary, whose atoms are held, is 13.3 Å away. The learned potential PET-MAD proposed forms at the boundary from 36 starts. r²SCAN relaxed 7 of those forms, mostly the likeliest to be lowest. The perfect crystal, in a cell of 108 sites, was searched likewise. The starts had the guest both on sites and in holes, and an atom that it replaces goes to the perfect crystal. A guest beside a vacancy wasn't tried, and a large one may lie lower there. Relaxations ran to 0.015 eV/Å, looser than the program's default, on 3 k-points with a Gaussian smearing of 0.25 eV. Each energy is a single point on 24 k-points, at a smearing of 0.15 eV, with a search for lower electronic states, extrapolated to no smearing. In those the program solves a few k-points and interpolates to the rest, which isn't its default, and the search's trials take a coarser mesh. The other cells' meshes are about as dense. The other methods are such single points on r²SCAN's lowest structures, scaled to their own volume of Cu: PBEsol (360 eV, lengths × 0.9964) and RPBE (360 eV, lengths × 1.0269). Neighbours are an element's atoms up to 1.25 times as far as its nearest. A segregation energy is a form's energy less that of the guest's lowest form in the perfect crystal, so a negative one means that the boundary binds it. Whether the guest would dissolve or precipitate isn't tested.", "known_errors": "In our tests on 14 cases in metals, twice the area moved the lowest segregation energy by 0.04 eV on average (6% of the mean size, and at most 0.20 eV), and the change in the work of separation by 0.05 eV on average (5% of the mean size, and at most 0.39 eV). Harder searches on other potentials found a form over 0.05 eV lower, in the bulk or at the boundary, in none of 40 random cases, and on the faces in 1 of 40.", "lab_check": "This sort missed its lab check, of segregation energies in metals. Differences between guests' enthalpies in one metal were off by 0.43 eV, or 139% of their measured size. The median of three of our higher-energy boundaries stood for a polycrystal. Ours is the lowest site's energy at 0 K, while a measurement is made hot, and averages over many sites.", "clean_boundary": {"method": "r²SCAN", "crystal": "fcc", "sigma": 9, "disorientation_deg": 38.94, "energy_J_m2": 0.731, "excess_volume_A": 0.14, "work_of_separation_J_m2": 2.71, "roomiest_hole_radius_A": 1.91, "roomiest_hole_radius_in_the_bulk_A": 1.79, "repeat_in_coincidence_cells": 2, "found_by": "A search of 11,649 trials on interatomic potentials, ranked by the learned PET-MAD, varied the grains' slide, the boundary's number of atoms and its repeat, at the crystal's composition. r²SCAN relaxed the lowest candidates, and this is the lowest of those that ended soundly, or the simplest that ties with it. Another form lies within 3% of its energy. A candidate whose thin grains transformed to their middles fell lower, so this form is metastable in this cell."}, "in_the_perfect_crystal": [{"form": "in place of Cu", "r²SCAN": {"site_without_the_guest": {"neighbours": "12 Cu at a mean 2.53 Å", "Voronoi_volume_A3": 11.4}, "guest_to_neighbours_A": {"Cu": [2.59, 2.59, 2.59, 2.59, 2.59, 2.59, 2.59, 2.59, 2.59, 2.59, 2.59, 2.59]}, "guest_Voronoi_volume_A3": 12.3, "largest_move_of_the_host_A": 0.06, "guest_Bader_charge_e": 1.18}}], "at_the_boundary": [{"form": "in place of Cu, 1.1 Å from the plane (the roomiest site)", "such_places_per_nm2": 3.01, "r²SCAN": {"site_without_the_guest": {"neighbours": "13 Cu at a mean 2.64 Å", "Voronoi_volume_A3": 12.6}, "guest_to_neighbours_A": {"Cu": [2.56, 2.56, 2.59, 2.59, 2.66, 2.67, 2.69, 2.69, 2.77, 2.77, 2.81, 2.82, 2.88, 3.11]}, "guest_Voronoi_volume_A3": 13.3, "largest_move_of_the_host_A": 0.17, "guest_Bader_charge_e": 1.18, "segregation_energy_eV": -0.47}}, {"form": "in place of Cu, 1.0 Å from the plane", "such_places_per_nm2": 3.01, "r²SCAN": {"site_without_the_guest": {"neighbours": "13 Cu at a mean 2.64 Å", "Voronoi_volume_A3": 12.4}, "guest_to_neighbours_A": {"Cu": [2.54, 2.54, 2.56, 2.56, 2.64, 2.65, 2.68, 2.69, 2.79, 2.79, 2.8, 2.8, 2.95, 3.0]}, "guest_Voronoi_volume_A3": 13.1, "largest_move_of_the_host_A": 0.19, "guest_Bader_charge_e": 1.18, "segregation_energy_eV": -0.38}}, {"form": "in place of Cu, 1.2 Å from the plane", "such_places_per_nm2": 3.01, "r²SCAN": {"site_without_the_guest": {"neighbours": "13 Cu at a mean 2.63 Å", "Voronoi_volume_A3": 12.3}, "guest_to_neighbours_A": {"Cu": [2.53, 2.56, 2.56, 2.56, 2.57, 2.67, 2.67, 2.75, 2.75, 2.77, 2.77, 2.83, 2.84]}, "guest_Voronoi_volume_A3": 13.1, "largest_move_of_the_host_A": 0.16, "guest_Bader_charge_e": 1.2, "segregation_energy_eV": -0.33}}, {"form": "in place of Cu, 3.2 Å from the plane", "such_places_per_nm2": 3.01, "r²SCAN": {"site_without_the_guest": {"neighbours": "12 Cu at a mean 2.59 Å", "Voronoi_volume_A3": 12.1}, "guest_to_neighbours_A": {"Cu": [2.51, 2.55, 2.56, 2.56, 2.57, 2.67, 2.68, 2.71, 2.72, 2.76, 2.76, 2.8, 2.89]}, "guest_Voronoi_volume_A3": 13.0, "largest_move_of_the_host_A": 0.14, "guest_Bader_charge_e": 1.2, "segregation_energy_eV": -0.33}}, {"form": "in place of Cu, 1.4 Å from the plane", "such_places_per_nm2": 3.01, "r²SCAN": {"site_without_the_guest": {"neighbours": "12 Cu at a mean 2.59 Å", "Voronoi_volume_A3": 12.1}, "guest_to_neighbours_A": {"Cu": [2.53, 2.57, 2.57, 2.57, 2.57, 2.66, 2.66, 2.73, 2.74, 2.79, 2.8, 2.84, 2.88]}, "guest_Voronoi_volume_A3": 13.2, "largest_move_of_the_host_A": 0.22, "guest_Bader_charge_e": 1.21, "segregation_energy_eV": -0.29}}, {"form": "in place of Cu, 3.4 Å from the plane", "such_places_per_nm2": 3.01, "r²SCAN": {"site_without_the_guest": {"neighbours": "12 Cu at a mean 2.56 Å", "Voronoi_volume_A3": 11.9}, "guest_to_neighbours_A": {"Cu": [2.51, 2.56, 2.56, 2.57, 2.57, 2.66, 2.66, 2.7, 2.7, 2.71, 2.72, 2.73]}, "guest_Voronoi_volume_A3": 12.9, "largest_move_of_the_host_A": 0.22, "guest_Bader_charge_e": 1.19, "segregation_energy_eV": -0.2}}, {"form": "in place of Cu, 0.4 Å from the plane (the tightest site)", "such_places_per_nm2": 3.01, "r²SCAN": {"site_without_the_guest": {"neighbours": "11 Cu at a mean 2.47 Å", "Voronoi_volume_A3": 11.0}, "guest_to_neighbours_A": {"Cu": [2.5, 2.51, 2.52, 2.52, 2.54, 2.54, 2.56, 2.56, 2.57, 2.63, 2.63, 3.12]}, "guest_Voronoi_volume_A3": 12.1, "largest_move_of_the_host_A": 0.17, "guest_Bader_charge_e": 1.15, "segregation_energy_eV": 0.39}}], "lowest_form": {"segregation_energy_eV": {"r²SCAN": -0.47, "PBEsol": -0.49, "RPBE": -0.35}, "agreement": "The methods agree on the sign. In r²SCAN, PBEsol and RPBE the boundary binds the guest. They span 0.14 eV, or 29% of the largest."}, "cohesion": {"method": "The cell is parted at the weakest cut that was found for the clean boundary (others may be as weak) by 13 Å of vacuum, with a dipole correction, and relaxed. The change in the work of separation is the guest's energy on the faces less that in its lowest form at the boundary (Rice and Wang's measure), so a positive one strengthens it and a negative one embrittles it. This is ideal brittle parting, with no plasticity, and it matters only as far as the guest gathers there. r²SCAN relaxed 4 of the potential's forms on the faces.", "lab_check": "This sort passed its lab check, of the sign of a guest's effect on cohesion in metals. Most of those measurements are loose, and the size of the change is unchecked.", "with_the_guest_in_its_lowest_form_on_or_just_under_either_face": {"form": "in place of Cu, 2.5 Å beneath the outermost plane of a face", "r²SCAN": {"site_without_the_guest": {"neighbours": "12 Cu at a mean 2.53 Å", "Voronoi_volume_A3": 11.5}, "guest_to_neighbours_A": {"Cu": [2.55, 2.55, 2.56, 2.56, 2.58, 2.61, 2.61, 2.61, 2.63, 2.63, 2.64, 2.64]}, "guest_Voronoi_volume_A3": 12.4, "largest_move_of_the_host_A": 0.15, "guest_Bader_charge_e": 1.17, "change_in_work_function_eV": -0.02, "segregation_energy_eV": -0.22}, "change_in_work_of_separation_eV_per_guest": {"r²SCAN": 0.26, "PBEsol": 0.27, "RPBE": 0.16}, "at_this_coverage": {"r²SCAN": {"J_m2": 0.04, "percent_of_the_clean_work": 1.5}}, "agreement": "The methods agree on the sign. In r²SCAN, PBEsol and RPBE it raises the work of separation of the boundary. They span 0.11 eV, or 41% of the largest."}, "with_the_guest_left_where_that_cut_finds_it": {"form": "in place of Cu, in the outermost plane of a face", "r²SCAN": {"site_without_the_guest": {"neighbours": "9 Cu at a mean 2.52 Å"}, "guest_to_neighbours_A": {"Cu": [2.56, 2.56, 2.58, 2.58, 2.59, 2.59, 2.6, 2.6, 2.61]}, "largest_move_of_the_host_A": 0.1, "guest_Bader_charge_e": 1.04, "change_in_work_function_eV": 0.02, "segregation_energy_eV": 0.44}, "change_in_work_of_separation_eV_per_guest": {"r²SCAN": 0.91, "PBEsol": 0.93, "RPBE": 0.94}, "at_this_coverage": {"r²SCAN": {"J_m2": 0.15, "percent_of_the_clean_work": 5.4}}, "agreement": "The methods agree on the sign. In r²SCAN, PBEsol and RPBE it raises the work of this parting, which isn't the easiest. They span 0.03 eV, or 3% of the largest."}}, "structure": {"about": "The lowest form at the boundary, relaxed in r²SCAN, in Å, from the guest outwards. The boundary is normal to z.", "cell": [[7.585, 0.0, 0.0], [0.0, 13.138, 0.0], [0.0, 6.147, 25.054]], "atoms": "Ta 0.00 0.00 0.00; Cu -2.56 -0.05 0.02; Cu 2.56 -0.04 0.01; Cu -1.30 2.17 -0.54; Cu 1.30 2.18 -0.54; Cu -1.28 -2.29 -0.45; Cu 1.29 -2.29 -0.45; Cu -1.28 -1.51 1.82; Cu 1.29 -1.50 1.82; Cu -1.28 0.60 -2.38; Cu 1.27 0.60 -2.39; Cu -1.27 0.89 2.35; Cu 1.28 0.89 2.35; Cu 0.00 -1.54 -2.44; Cu 0.00 2.78 1.41; Cu 0.00 2.84 -2.54; Cu -2.53 -1.54 -2.45; Cu 2.53 -1.54 -2.45; Cu 0.00 -0.73 3.86; Cu 2.53 2.82 1.43; Cu -2.53 2.82 1.43; Cu -3.79 2.11 -0.51; Cu 0.00 4.38 -0.51; Cu -3.79 -2.27 -0.45; Cu -1.27 -4.01 1.44; Cu 1.27 -4.01 1.44; Cu -3.79 -1.48 1.82; Cu 0.01 -4.45 -0.57; Cu 3.79 0.59 -2.38; Cu 0.00 -3.12 3.30; Cu 3.79 0.90 2.34; Cu 2.54 2.85 -2.55; Cu -2.54 2.85 -2.55; Cu -2.53 -0.73 3.87; Cu 2.54 -0.73 3.87; Cu 0.00 1.33 -4.50; Cu -1.26 -3.74 -2.56; Cu 1.27 -3.74 -2.56; Cu 1.26 -0.84 -4.51; Cu -1.27 -0.84 -4.51; Cu -0.01 1.61 4.54; Cu 1.25 3.36 3.41; Cu -1.26 3.36 3.41; Cu -2.54 4.39 -0.51; Cu 2.54 4.39 -0.51; Cu -2.53 -4.46 -0.57; Cu 2.54 -4.46 -0.57; Cu -2.54 -3.13 3.31; Cu 2.54 -3.13 3.31; Cu 2.53 1.34 -4.51; Cu -2.54 1.34 -4.50; Cu 1.26 5.00 1.57; Cu -1.26 5.00 1.57; Cu 2.53 1.61 4.54; Cu -2.54 1.61 4.54; Cu 0.00 -3.02 -4.57; Cu -3.79 -3.99 1.44; Cu 1.27 5.04 -2.54; Cu -1.27 5.05 -2.54; Cu -3.79 -3.73 -2.56; Cu 1.26 3.55 -4.58; Cu -1.27 3.55 -4.58; Cu 3.79 -0.84 -4.50; Cu 1.26 -2.43 5.29; Cu -1.26 -2.43 5.29; Cu 2.52 -3.02 -4.57; Cu -2.53 -3.02 -4.57; Cu 1.26 -0.03 5.94; Cu -1.27 -0.03 5.94; Cu 3.79 3.37 3.42; Cu 0.00 -6.01 2.13; Cu 0.00 -5.96 -2.50; Cu 3.79 5.00 1.58; Cu -0.01 -0.12 -6.58; Cu -1.26 -6.55 -0.29; Cu 1.27 -6.55 -0.29; Cu -1.27 -4.98 4.32; Cu 1.26 -4.98 4.32; Cu 0.00 4.15 5.39; Cu 3.79 5.05 -2.55; Cu -2.53 -6.01 2.14; Cu 2.53 -6.01 2.14; Cu 3.79 3.56 -4.59; Cu -2.53 -5.95 -2.51; Cu 2.53 -5.95 -2.51; Cu 3.79 -2.43 5.31; Cu 1.26 2.06 -6.57; Cu -1.27 2.06 -6.57; Cu 2.52 -0.12 -6.58; Cu -2.53 -0.12 -6.58; Cu 3.79 -0.03 5.95; Cu 1.26 -5.22 -4.59; Cu -1.26 5.76 3.88; Cu -1.27 -5.22 -4.59; Cu 1.27 5.76 3.88; Cu 1.26 -2.31 -6.59; Cu -1.27 -2.31 -6.59; Cu 1.26 2.40 6.59; Cu -1.27 2.40 6.59; Cu 2.53 4.14 5.38; Cu -2.53 4.15 5.38; Cu -0.01 -1.70 7.34; Cu -3.79 -6.55 -0.29; Cu 3.79 -4.99 4.34; Cu -0.01 -4.21 6.46; Cu 3.79 2.06 -6.59; Cu -0.01 4.27 -6.64; Cu 3.79 -5.22 -4.59; Cu -3.79 5.77 3.89; Cu 3.79 -2.32 -6.59; Cu 2.52 -1.70 7.34; Cu -2.53 -1.70 7.34; Cu 3.78 2.40 6.60; Cu -0.01 0.73 7.99; Cu -0.01 -4.50 -6.66; Cu 2.52 -4.21 6.46; Cu -2.53 -4.21 6.46; Cu 2.52 4.26 -6.64; Cu -2.53 4.26 -6.64; Cu 2.52 0.73 7.99; Cu -2.54 0.73 7.99; Cu 2.52 -4.50 -6.65; Cu -2.53 -4.50 -6.65; Cu 0.00 -7.39 -4.61; Cu -0.01 -1.61 -8.61; Cu 1.25 0.60 -8.66; Cu -1.28 0.60 -8.66; Cu 0.00 6.55 5.91; Cu 1.26 4.90 7.43; Cu -1.27 4.90 7.43; Cu -0.01 2.76 -8.64; Cu 2.52 -7.39 -4.62; Cu -2.53 -7.39 -4.62; Cu 2.52 -1.61 -8.60; Cu -2.54 -1.61 -8.60; Cu -0.01 3.13 8.63; Cu 2.52 6.55 5.92; Cu -2.53 6.55 5.92; Cu 1.25 -3.47 8.50; Cu -1.28 -3.47 8.50; Cu 2.51 2.75 -8.65; Cu -2.54 2.75 -8.64; Cu 3.78 0.60 -8.66; Cu 2.52 3.13 8.63; Cu -2.54 3.13 8.63; Cu 1.25 -0.90 9.40; Cu -1.27 -0.90 9.40; Cu 1.26 -6.66 -6.70; Cu -1.27 -6.66 -6.70; Cu 1.25 -3.79 -8.69; Cu -1.28 -3.79 -8.69; Cu 3.79 4.90 7.43; Cu 3.78 -3.47 8.50; Cu 3.78 -0.90 9.40; Cu 3.79 -6.66 -6.70; Cu 3.78 -3.80 -8.69; Cu 1.25 1.43 10.07; Cu -1.28 1.43 10.07; Cu -0.01 -5.93 -8.83; Cu 1.25 -0.91 -10.61; Cu -1.28 -0.91 -10.61; Cu -0.01 -2.68 10.45; Cu 3.78 1.43 10.07; Cu 1.25 7.27 7.98; Cu -1.27 7.27 7.98; Cu -0.02 1.20 -10.83; Cu 2.52 -5.92 -8.82; Cu -2.54 -5.92 -8.82; Cu 2.52 -2.68 10.45; Cu -2.54 -2.69 10.45; Cu -0.01 5.67 9.57; Cu -0.02 -3.09 -10.70; Cu 2.51 1.20 -10.83; Cu -2.54 1.20 -10.83; Cu 1.25 3.42 -10.66; Cu -1.28 3.42 -10.66; Cu 3.78 -0.91 -10.61; Cu 1.25 3.82 10.61; Cu -1.28 3.82 10.61; Cu 2.52 5.67 9.57; Cu -2.54 5.67 9.57; Cu 2.51 -3.09 -10.70; Cu -2.54 -3.09 -10.70; Cu 3.78 7.27 7.98; Cu -0.02 -0.17 11.62; Cu 3.78 3.42 -10.66; Cu 2.51 -0.17 11.62; Cu 3.78 3.82 10.61; Cu -2.54 -0.17 11.62; Cu 1.25 -8.16 -8.69; Cu -1.28 -8.16 -8.69; Cu -0.02 2.22 12.11; Cu 1.25 -5.29 -11.13; Cu -1.28 -5.29 -11.13; Cu 3.78 -8.16 -8.69; Cu 2.51 2.22 12.11; Cu -2.54 2.22 12.11; Cu 1.25 -2.11 12.43; Cu -1.28 -2.11 12.43; Cu -0.02 8.06 10.01; Cu 3.78 -5.29 -11.13; Cu -0.02 -7.44 -10.72; Cu 2.51 8.05 10.01; Cu -2.54 8.05 10.01; Cu 3.78 -2.11 12.43; Cu 2.51 -7.44 -10.72; Cu -2.54 -7.44 -10.72; Cu -0.02 4.71 12.45; Cu 2.51 4.71 12.45; Cu -2.54 4.71 12.45; Cu 1.25 6.73 11.79; Cu -1.28 6.73 11.79; Cu 3.78 6.73 11.79; Cu -0.02 8.85 12.32; Cu 2.51 8.85 12.32; Cu -2.54 8.85 12.32"}, "run_times": ["relaxations with the learned potential PET-MAD, which propose the guest's sites, 3 runs (108 to 216 atoms): 130 to 364 s each on 16 vCPUs (AMD EPYC).", "r²SCAN relaxation, 4 runs (108 to 109 atoms): 95 to 391 s each on 8 vCPUs (AMD EPYC).", "r²SCAN single point, with a search for lower electronic states, in the DFT code, 2 runs (108 atoms): 354 to 634 s each on 16 vCPUs (AMD EPYC).", "PBEsol stresses of the perfect crystal, for its lattice, in the DFT code (1 atoms): 4 s on 16 vCPUs (AMD EPYC).", "PBEsol single point, with a search for lower electronic states, in the DFT code, 2 runs (108 atoms): 319 to 618 s each on 8 vCPUs (AMD EPYC).", "RPBE stresses of the perfect crystal, for its lattice, in the DFT code (1 atoms): 5 s on 16 vCPUs (AMD EPYC).", "RPBE single point, with a search for lower electronic states, in the DFT code, 2 runs (108 atoms): 466 to 627 s each on 8 vCPUs (AMD EPYC).", "r²SCAN relaxation (216 atoms): 10 s on one H200.", "r²SCAN relaxation, 9 runs (216 atoms): 347 to 1,462 s each on 16 vCPUs (AMD EPYC, Intel Xeon, Intel Xeon 6975P-C).", "r²SCAN single point, with a search for lower electronic states, in the DFT code, 2 runs (216 atoms): 71 to 88 s each on one H200.", "r²SCAN single point, with a search for lower electronic states, in the DFT code, 7 runs (216 atoms): 636 to 2,381 s each on 32 vCPUs (AMD EPYC, Intel Xeon).", "PBEsol single point, with a search for lower electronic states, in the DFT code, 3 runs (216 atoms): 36 to 43 s each on one H100.", "PBEsol single point, with a search for lower electronic states, in the DFT code (216 atoms): 782 s on 16 vCPUs (AMD EPYC).", "RPBE single point, with a search for lower electronic states, in the DFT code, 3 runs (216 atoms): 34 to 48 s each on one H100.", "RPBE single point, with a search for lower electronic states, in the DFT code, 2 runs (216 atoms): 25 to 34 s each on one H200.", "r²SCAN relaxation, 5 runs (216 atoms): 13 to 28 s each on one H100.", "r²SCAN single point, with a search for lower electronic states, in the DFT code, 3 runs (216 atoms): 56 to 67 s each on one H100.", "PBEsol single point, with a search for lower electronic states, in the DFT code (216 atoms): 34 s on one H200."]}